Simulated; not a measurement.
{"formula": "ZrPt5Si", "space_group": "P4/mmm", "property": "orbital make-up of the electronic states", "method": {"name": "r²SCAN, with Löwdin's projections of the states", "program": "our DFT code", "known_error": "In our tests on 61 crystals, our DFT code and VASP agreed within 0.05 eV on a centre and 1 point on a share nine times in ten, but another choice of orbitals often changes a share by 10 to 60% of itself, and typically moves a centre by 0.1 eV, or by 0.3 for an early metal's d and 0.7 for a metal's p."}, "notes": ["Our DFT code projects the states on free atoms' orbitals, made orthogonal by Löwdin's method, and our own script averages over energy, so counts and shares are approximate.", "A shell's centre is the mean energy of the middle 80% of its filled states, over all its element's atoms, and its marks are the means around their 10% and 90% points. Its count includes its share of the bonds, so a formally empty shell has one too.", "Energies are from the Fermi level, and states are counted down to −12 eV, or −17 for Zr 4d and Si 3p. A shell may have gaps between its marks, so its centre is a mean and needn't be a level. Weight in a distant band can pull a mark far out, and the centre too.", "Densities of states are of both spins, and are converged to about 5%, except beside narrow peaks and in dips. Those at the Fermi level are averaged over about 0.1 eV, so beside a steep edge they take in its tail.", "The rest of the states lies in shells that aren't named, such as most elements' outer s, or in no orbital, as between the atoms. Most metals' empty p shells aren't projected on, so their neighbours' counts and shares take in part of that weight.", "These states are calculated without spin–orbit coupling, which would split Pt 5d."], "values": {"filled_shells": {"Zr 4d": {"electrons_per_atom": 2.9, "centre_eV": -4.31, "lower_mark_eV": -6.8, "upper_mark_eV": -1.8}, "Pt 5d": {"electrons_per_atom": 9.0, "centre_eV": -4.28, "lower_mark_eV": -6.6, "upper_mark_eV": -2.1}, "Si 3p": {"electrons_per_atom": 2.9, "centre_eV": -5.63, "lower_mark_eV": -8.1, "upper_mark_eV": -1.9}}, "states_at_the_fermi_level_per_eV_per_atom": 0.18, "mean_states_per_eV_per_atom_in_ranges_from_the_fermi_level": {"−1.5 to 0 eV": 0.28, "−0.3 to 0 eV": 0.1, "0 to 0.3 eV": 0.29, "0 to 1.5 eV": 0.59}, "shares_at_the_fermi_level_percent": {"Pt 5d": 44, "Si 3p": 13, "Zr 4d": 9, "the rest": 34}, "states_at_the_fermi_level_per_eV_per_atom_of_its_element": {"Zr 4d": 0.11, "Pt 5d": 0.11, "Si 3p": 0.16}}, "structure": {"cell": {"a": 4.004, "c": 6.945}, "sites": [["Zr", "1a", 0, 0, 0], ["Pt", "1c", 0.5, 0.5, 0], ["Pt", "4i", 0, 0.5, 0.2909], ["Si", "1d", 0.5, 0.5, 0.5]], "relaxed_in": "r²SCAN", "starting_structure": "a guess, made by putting other elements into another crystal's structure, and relaxing or resizing it with learned potentials"}, "ground_state": {"method": "r²SCAN", "program": "our DFT code", "energy_above_hull_meV_per_atom": 0, "magnetic_order": "none"}, "notes_on_the_results": {"notes": ["Within 1.5 eV of the Fermi level the density of states, per eV and atom and averaged over about 0.1 eV, is highest (0.91) at +0.80 eV. Within 1.5 eV of the Fermi level it is lowest (0.074) at −0.35 eV."]}, "run_times": {"this_property": ["Our DFT code, r²SCAN single point with density of states (7 atoms, 405 k-points, 2,560-point k-mesh for the density of states): 41 s on 4 vCPUs (AMD EPYC)."]}}